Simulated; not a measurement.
{"series": "Single impacts of Ar at 50 eV on bare Si₀.₅Ge₀.₅(100), with buckled dimers (p(2×2)), at 30° from the normal", "what_changes": "the aim, and with it the azimuth", "about": "These values are gathered from the members' own records, and the series may have further members that aren't given here. A pair of members is compared in the methods that have both. The methods disagree on it if two put it in opposite orders, each by more than any stated margin, and it's otherwise too close to tell if one is within that margin. Signs are counted likewise. A percentage is null where the mean size is within the margin. Agreement between methods doesn't show that they're right.", "quantities": [{"quantity": "the share of its energy that the projectile takes away, in %", "methods_and_checks": ["Each value is from one trajectory of a neutral atom into a slab at rest, by Born–Oppenheimer dynamics in VASP in the functional that is named. It hasn't been checked against measurements. The periodic cells are small, which can change what leaves and the damage. Such cells were tested against much larger ones with Ar, on a learned potential. Where either cell lost an atom off its top, both lost as many in about 70%. The counts of broken bonds differed by 28% of their mean. Bonds are judged by distance."], "members": [{"member": "point 1 of an evenly scattered sequence", "note": "In r²SCAN: The Ar is reflected, and keeps 29.79 eV (59.6% of its energy). Nothing else leaves within 532 fs. Once relaxed, atoms of the slab that have moved by over 1 Å: 2 Ge and 1 Si (the deepest began 0.9 Å beneath the host's top). The furthest move is 2.88 Å. Bonds between its remaining atoms that are broken: 1 Ge–Ge and 1 Ge–Si. New ones: 2 Ge–Ge, 2 Ge–Si and 1 Si–Si (2.42 to 2.71 Å). Its own record lists a doubt.", "r²SCAN": 59.6}, {"member": "point 2 of an evenly scattered sequence", "note": "In r²SCAN: The Ar is reflected, and keeps 15.59 eV (31.2% of its energy). Nothing else leaves within 517 fs. No bond is left broken or new.", "r²SCAN": 31.2}]}, {"quantity": "the projectile's greatest depth beneath the host's highest atom, in Å", "methods_and_checks": ["Each value is from one trajectory of a neutral atom into a slab at rest, by Born–Oppenheimer dynamics in VASP in the functional that is named. It hasn't been checked against measurements."], "members": [{"member": "point 1 of an evenly scattered sequence", "note": "Its own record lists a doubt.", "r²SCAN": -0.27}, {"member": "point 2 of an evenly scattered sequence", "r²SCAN": 1.67}]}, {"quantity": "the greatest kinetic energy of any of the slab's atoms, in eV", "methods_and_checks": ["Each value is from one trajectory of a neutral atom into a slab at rest, by Born–Oppenheimer dynamics in VASP in the functional that is named. It hasn't been checked against measurements."], "members": [{"member": "point 1 of an evenly scattered sequence", "note": "Its own record lists a doubt.", "r²SCAN": 13.06}, {"member": "point 2 of an evenly scattered sequence", "r²SCAN": 21.59}]}, {"quantity": "the potential energy at the step with the greatest force on the projectile, in eV", "methods_and_checks": ["Single points in VASP on structures from one r²SCAN trajectory for each member, counted from the slab at rest and the projectile far away. All the methods share those structures, and what an impact leaves is partly chance, so their agreement doesn't make a jump between members a trend. No such energy has been checked against a measurement."], "members": [{"member": "point 1 of an evenly scattered sequence", "note": "Its own record lists a doubt.", "r²SCAN": 15.7, "r²SCAN+rVV10": 15.55, "PBEsol": 14.96, "RPBE": 16.1}, {"member": "point 2 of an evenly scattered sequence", "r²SCAN": 26.15, "r²SCAN+rVV10": 25.94, "PBEsol": 24.77, "RPBE": 26.58}], "agreement": {"margin": 0.2, "all methods": {"on_each_member's_sign": {"agree": 2, "disagree": 0}, "on_each_pair's_order": {"agree": 1, "disagree": 0}}, "r²SCAN+rVV10 against r²SCAN": {"on_each_member's_sign": {"agree": 2, "disagree": 0}, "on_each_pair's_order": {"agree": 1, "disagree": 0}, "mean_difference": -0.18, "mean_absolute_difference_as_percent_of_the_mean_size": 0.9, "mean_absolute_difference_in_changes_between_members_as_percent_of_their_mean_size": 0.6}, "PBEsol against r²SCAN": {"on_each_member's_sign": {"agree": 2, "disagree": 0}, "on_each_pair's_order": {"agree": 1, "disagree": 0}, "mean_difference": -1.06, "mean_absolute_difference_as_percent_of_the_mean_size": 5.1, "mean_absolute_difference_in_changes_between_members_as_percent_of_their_mean_size": 6.1}, "RPBE against r²SCAN": {"on_each_member's_sign": {"agree": 2, "disagree": 0}, "on_each_pair's_order": {"agree": 1, "disagree": 0}, "mean_difference": 0.415, "mean_absolute_difference_as_percent_of_the_mean_size": 2.0, "mean_absolute_difference_in_changes_between_members_as_percent_of_their_mean_size": 0.3}}}]}